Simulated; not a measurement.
{"material": "amorphous Si₇₀Al₂₃Ti₇ oxide", "family": "silicate, aluminate and oxynitride glasses", "design": {"Al": 23, "Mg": 0, "Sr": 0, "La": 0, "Y": 0, "Sc": 0, "Ta": 0, "Ti": 7, "nitrogen": 0}, "nominal_atomic_percent": {"Si": 24.26, "Al": 7.97, "Ti": 2.43, "O": 65.34}, "method": "One small cell of this glass, which a learned potential quenched from the melt. r²SCAN in the DFT code relaxed the atoms without spin, in a cell whose volume the potential had set, and HSE06 was run on the result. A gap lies between a cell's highest filled and lowest empty levels at Γ, so tail and defect states count. The formation energy is from the elements' crystals and O₂ and N₂ molecules, with no correction. The quench is many orders of magnitude faster than any real melt's, and the glass has no hydrogen or pores, so a deposited film may be denser or lighter. This composition may crystallise or unmix when it is really melted.", "check_against_measurements": "None of these values has been checked against measurements.", "atoms_in_the_cell": {"Al": 6, "O": 51, "Si": 19, "Ti": 2}, "shows_crystalline_order": false, "formation_energy_ev_per_atom": -2.949, "r2scan_gap_ev": 3.261, "hse06_gap_ev": 4.683, "relaxation": {"converged": true, "steps": 7, "energy_change_ev": -0.131, "largest_force_left_ev_per_angstrom": 0.045}, "structure_from_the_learned_potential": {"cubic_cell_side_angstrom": 10.489, "positions_angstrom": {"Al": [[7.575, 9.561, 6.073], [1.173, 3.739, 7.248], [9.729, 1.029, 2.671], [1.764, 3.37, 3.567], [2.67, 6.033, 7.21], [10.478, 6.863, 8.058]], "O": [[5.641, 10.029, 10.036], [7.146, 3.725, 1.968], [7.584, 2.682, 6.07], [6.278, 1.348, 1.407], [0.854, 4.775, 4.037], [0.801, 7.145, 9.905], [2.28, 3.795, 1.859], [7.06, 5.372, 10.42], [8.974, 6.992, 0.745], [8.095, 10.385, 9.763], [9.822, 9.851, 3.001], [6.234, 9.247, 2.11], [1.812, 9.913, 2.269], [5.008, 2.498, 6.265], [2.953, 6.734, 5.675], [6.573, 0.325, 5.436], [8.984, 3.782, 4.167], [0.94, 8.73, 4.665], [0.631, 2.153, 2.887], [9.315, 9.72, 6.044], [9.993, 4.522, 1.801], [3.181, 6.903, 8.612], [0.771, 8.368, 7.455], [4.735, 4.91, 5.085], [9.112, 6.319, 3.722], [8.012, 5.299, 5.961], [2.775, 6.077, 0.587], [9.756, 7.155, 6.127], [2.798, 8.697, 0.1], [8.926, 6.439, 8.696], [2.952, 2.906, 4.671], [5.927, 2.376, 3.899], [6.897, 9.318, 7.641], [9.782, 1.362, 0.879], [1.801, 2.176, 7.783], [10.429, 0.758, 8.96], [3.311, 5.824, 3.112], [10.059, 3.543, 6.586], [10.233, 9.309, 0.243], [8.211, 1.552, 3.137], [7.497, 7.928, 4.974], [2.976, 4.266, 6.883], [4.046, 0.101, 1.477], [0.599, 7.668, 2.122], [1.037, 5.486, 7.711], [7.004, 7.892, 9.805], [4.806, 4.618, 1.258], [4.93, 7.516, 4.17], [6.55, 6.318, 2.337], [2.157, 0.777, 10.305], [0.894, 3.07, 9.93]], "Si": [[10.365, 7.764, 0.676], [3.329, 5.077, 1.695], [8.522, 6.634, 5.209], [9.874, 4.903, 3.404], [1.294, 1.633, 9.187], [0.696, 9.019, 3.072], [2.493, 7.226, 10.004], [6.896, 2.253, 2.6], [8.705, 3.784, 5.774], [2.649, 10.11, 0.882], [0.038, 8.676, 6.041], [6.303, 1.901, 5.426], [3.958, 6.261, 4.537], [9.592, 0.191, 10.197], [7.986, 6.631, 9.97], [3.953, 3.599, 5.717], [6.905, 9.394, 9.225], [5.595, 10.417, 1.131], [6.39, 4.998, 1.365]], "Ti": [[0.444, 3.123, 1.183], [6.415, 7.845, 3.259]]}}, "structure_relaxed_by_dft": {"cubic_cell_side_angstrom": 10.489, "positions_angstrom": {"Al": [[7.596, 9.588, 6.091], [1.189, 3.756, 7.236], [9.732, 1.014, 2.695], [1.787, 3.343, 3.579], [2.668, 6.068, 7.2], [10.454, 6.865, 8.025]], "O": [[5.638, 10.028, 10.042], [7.143, 3.719, 1.974], [7.606, 2.654, 6.087], [6.262, 1.345, 1.429], [0.874, 4.752, 4.024], [0.794, 7.138, 9.898], [2.289, 3.781, 1.857], [7.077, 5.373, 10.435], [8.979, 7.021, 0.732], [8.099, 10.365, 9.821], [9.807, 9.833, 3.029], [6.21, 9.243, 2.118], [1.78, 9.945, 2.275], [5.031, 2.522, 6.28], [2.951, 6.764, 5.658], [6.571, 0.327, 5.44], [9.004, 3.75, 4.172], [0.959, 8.709, 4.656], [0.639, 2.145, 2.892], [9.333, 9.726, 6.013], [9.985, 4.473, 1.789], [3.188, 6.925, 8.607], [0.766, 8.371, 7.44], [4.734, 4.933, 5.079], [9.13, 6.277, 3.711], [8.019, 5.285, 5.941], [2.782, 6.072, 0.565], [9.752, 7.152, 6.106], [2.767, 8.703, 0.109], [8.903, 6.468, 8.68], [2.98, 2.905, 4.677], [5.942, 2.4, 3.917], [6.957, 9.314, 7.669], [9.801, 1.357, 0.908], [1.806, 2.199, 7.814], [10.402, 0.77, 8.94], [3.3, 5.816, 3.106], [10.081, 3.541, 6.575], [10.273, 9.331, 0.251], [8.205, 1.532, 3.144], [7.5, 7.913, 4.948], [2.979, 4.292, 6.86], [4.025, 0.107, 1.473], [0.608, 7.679, 2.116], [1.038, 5.507, 7.678], [6.98, 7.89, 9.836], [4.809, 4.614, 1.253], [4.903, 7.536, 4.128], [6.534, 6.307, 2.347], [2.106, 0.797, 10.334], [0.82, 3.057, 9.939]], "Si": [[10.379, 7.779, 0.667], [3.324, 5.079, 1.681], [8.526, 6.617, 5.189], [9.889, 4.858, 3.405], [1.264, 1.629, 9.184], [0.692, 9.022, 3.076], [2.482, 7.238, 9.988], [6.898, 2.244, 2.619], [8.711, 3.77, 5.774], [2.619, 10.119, 0.889], [0.042, 8.665, 6.025], [6.308, 1.907, 5.439], [3.945, 6.263, 4.527], [9.596, 0.208, 10.211], [7.981, 6.644, 9.971], [3.98, 3.61, 5.716], [6.911, 9.393, 9.248], [5.577, 10.415, 1.13], [6.389, 4.991, 1.364]], "Ti": [[0.477, 3.096, 1.191], [6.396, 7.845, 3.249]]}}, "run_times": ["a learned potential's quench at 7 K/ps in LAMMPS, 4 melts to a run, 4 runs (401 atoms): 4,444 to 4,530 s each on 4 vCPUs (AMD EPYC).", "a learned potential's quench of 6 small cells in LAMMPS (78 atoms): 210 s on 4 vCPUs (AMD EPYC).", "r²SCAN relaxation, 6 runs (78 atoms): 27 to 64 s each on 16 vCPUs (AMD EPYC, Intel Xeon).", "r²SCAN single point, 6 runs (78 atoms): 9 to 15 s each on 16 vCPUs (Intel Xeon).", "HSE06 single point, 6 runs (78 atoms): 15 to 35 s each on 16 vCPUs (AMD EPYC, Intel Xeon)."]}